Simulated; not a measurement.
{"formula": "LaRu2RhB2", "space_group": "Cmmm", "property": "orbital make-up of the electronic states", "method": {"name": "r²SCAN, with Löwdin's projections of the states", "program": "our DFT code", "known_error": "In our tests on 61 crystals, our DFT code and VASP agreed within 0.05 eV on a centre and 1 point on a share nine times in ten, but another choice of orbitals often changes a share by 10 to 60% of itself, and typically moves a centre by 0.1 eV, or by 0.3 for an early metal's d and 0.7 for a metal's p."}, "notes": ["Our DFT code projects the states on free atoms' orbitals, made orthogonal by Löwdin's method, and our own script averages over energy, so counts and shares are approximate.", "A shell's centre is the mean energy of the middle 80% of its filled states, over all its element's atoms, and its marks are the means around their 10% and 90% points. Its count includes its share of the bonds, so a formally empty shell has one too.", "Energies are from the Fermi level, and states are counted down to −12 eV, or −17 for La 5d and B 2p. A shell may have gaps between its marks, so its centre is a mean and needn't be a level. Weight in a distant band can pull a mark far out, and the centre too.", "Densities of states are of both spins, and are converged to about 5%, except beside narrow peaks and in dips. Those at the Fermi level are averaged over about 0.1 eV, so beside a steep edge they take in its tail.", "The rest of the states lies in shells that aren't named, such as most elements' outer s, or in no orbital, as between the atoms. Most metals' empty p shells aren't projected on, so their neighbours' counts and shares take in part of that weight.", "The d shell of La is wide enough to take in part of the neighbours' states, so its weight in the filled states and at the Fermi level can be too high.", "The f shell of La is empty in the free atom, so its count is mixed in from other states, and its weight in the filled states and at the Fermi level depends much on the projection."], "values": {"filled_shells": {"La 5d": {"electrons_per_atom": 2.1, "centre_eV": -2.75, "lower_mark_eV": -7.2, "upper_mark_eV": -0.7}, "La 4f": {"electrons_per_atom": 0.3, "centre_eV": -1.61, "lower_mark_eV": -4.1, "upper_mark_eV": -0.3}, "Ru 4d": {"electrons_per_atom": 7.2, "centre_eV": -2.43, "lower_mark_eV": -5.6, "upper_mark_eV": -0.5}, "Rh 4d": {"electrons_per_atom": 8.1, "centre_eV": -2.87, "lower_mark_eV": -5.4, "upper_mark_eV": -0.9}, "B 2p": {"electrons_per_atom": 2.3, "centre_eV": -3.77, "lower_mark_eV": -6.0, "upper_mark_eV": -1.2}}, "states_at_the_fermi_level_per_eV_per_atom": 0.47, "mean_states_per_eV_per_atom_in_ranges_from_the_fermi_level": {"−1.5 to 0 eV": 0.97, "−0.3 to 0 eV": 0.58, "0 to 0.3 eV": 0.34, "0 to 1.5 eV": 0.32}, "shares_at_the_fermi_level_percent": {"Ru 4d": 57, "Rh 4d": 12, "B 2p": 12, "La 5d": 10, "La 4f": 3, "the rest": 6}, "states_at_the_fermi_level_per_eV_per_atom_of_its_element": {"La 5d": 0.28, "La 4f": 0.08, "Ru 4d": 0.81, "Rh 4d": 0.34, "B 2p": 0.17}}, "structure": {"cell": {"a": 5.639, "b": 9.587, "c": 3.008}, "sites": [["La", "2a", 0, 0, 0], ["Ru", "4f", 0.25, 0.25, 0.5], ["Rh", "2c", 0.5, 0, 0.5], ["B", "4i", 0, 0.3269, 0]], "relaxed_in": "r²SCAN", "starting_structure": "a guess, made by putting other elements into another crystal's structure, and relaxing or resizing it with learned potentials"}, "ground_state": {"method": "r²SCAN", "program": "our DFT code", "energy_above_hull_meV_per_atom": 28, "magnetic_order": "none"}, "notes_on_the_results": {"notes": ["Within 1.5 eV of the Fermi level the density of states, per eV and atom and averaged over about 0.1 eV, is highest (1.29) at −1.05 eV. It stays above half of that from −2.03 to −0.33 eV, which reaches beyond those 1.5 eV. Within 1.5 eV of the Fermi level it is lowest (0.23) at +1.20 eV."]}, "run_times": {"this_property": ["Our DFT code, r²SCAN single point with density of states (6 atoms, 588 k-points, 4,312-point k-mesh for the density of states): 19 s on 16 vCPUs (AMD EPYC)."]}}